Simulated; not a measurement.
{"formula": "Ta4NiRh", "space_group": "I422", "property": "plasma frequency and Fermi velocity", "method": {"name": "r²SCAN", "program": "The DFT code and BoltzTraP2 26.3.1", "known_error": "In our tests on 28 metals, its plasma frequencies missed the measured ones by 13% in the median and were mostly too high, most of all in the magnets Fe and FeSn, at 1.7 and 2.6 times the measured."}, "notes": ["BoltzTraP2 interpolated the bands from 468 irreducible k-points. The sums over the Fermi surface are at 300 K, without spin–orbit coupling. The plasma frequency is Drude's, unscreened. All electrons are taken to have one mean free path λ, which isn't calculated. Correlations that make electrons heavier are left out."], "structure": {"cell": {"a": 6.243, "c": 4.992}, "sites": [["Ta", "8j", 0.3425, 0.8425, 0.25], ["Ni", "2a", 0, 0, 0], ["Rh", "2b", 0, 0, 0.5]], "relaxed_in": "r²SCAN", "starting_structure": "a guess, made by putting other elements into another crystal's structure, and relaxing or resizing it with learned potentials"}, "values": {"plasma_frequency_eV": 3.01, "rms_fermi_velocity_1e5_m_per_s": 2.69, "resistivity_times_mean_free_path_1e-16_ohm_m2": 16.2, "lowest_plasma_frequency_eV": 2.87, "highest_plasma_frequency_eV": 3.26, "resistivity_times_mean_free_path_along_best_axis_1e-16_ohm_m2": 15.1, "resistivity_times_mean_free_path_along_worst_axis_1e-16_ohm_m2": 16.8}, "ground_state": {"method": "r²SCAN", "program": "dft", "energy_above_hull_meV_per_atom": 42, "magnetic_order": "none"}, "notes_on_the_results": {"notes": ["The plasma frequency is 2.87 eV in the ab plane and 3.26 along c, with a root mean square of 3.01. On their own k-mesh, these sums have 0.78 states per eV and atom at the Fermi level.", "The resistivity times λ is 16.8 × 10⁻¹⁶ Ω m² in the ab plane and 15.1 along c, with a harmonic mean of 16.2."]}, "run_times": {"this_property": ["r²SCAN single point with band energies, 4 runs (6 atoms, 8×8×8 k-mesh): from 16 s (bands at 78 k-points) to 35 s (bands at 320 k-points) on 4 vCPUs (AMD EPYC), summing to 1.8 min.", "r²SCAN single point with band energies (6 atoms, 8×8×8 k-mesh, bands at 468 k-points): 11 s on 16 vCPUs (AMD EPYC).", "BoltzTraP2, band interpolation and Boltzmann transport, 3 runs (6 atoms): from 4 s (4 bands, 78 irreducible k-points) to 5 s (5 bands, 468 irreducible k-points) on 4 vCPUs (AMD EPYC), summing to 14 s.", "Together these used 11 vCPU-minutes."]}}